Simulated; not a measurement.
{"property": "local vibrational modes of a defect", "host": "diamond", "formula": "C", "defect": "N on a site of C paired with O on a site of C", "symbol": "N_C–O_C", "charge": "-1", "space_group_of_the_host": "Fd-3m", "series": ["Local modes of N on a site of C paired with another defect, in diamond", "Local modes of N_C–O_C in diamond, by charge", "Local modes of N_C–O_C(-1) across hosts"], "method": "Every value is calculated by DFT, and not measured, in the plane-wave PAW program VASP 6.6.1, and is in the meta-GGA r²SCAN unless it's under another method's name. The cell has 96 sites, on the lattice of r²SCAN in our DFT code, with one mean-value k-point, a cutoff of 500 eV and the PAW files C_GW_new, N_GW_new and O_GW_new. Its charge has a uniform background, and its forces no correction for that. Each run began with a rough one in PBEsol, from neutral atoms, whose mismatch in charge can set off a BRMIX warning there. The form and spin that it starts from were the lowest at this charge in HSE06, in a search of many sites, shapes and spins in our DFT code, on an earlier build, in which this charge is stable for some Fermi levels. That leaves out states whose carrier spreads into the host's bands. Such a search misses a lower form in about 4% of cases. r²SCAN relaxed that start, and moved each light atom (O#2 and N#1) by ±0.02 Å along three axes. The other force constants began as the perfect supercell's in r²SCAN, with guessed springs for new bonds. Those that a local mode needs were then calculated, by further moves along it, until at least 95% of it lay along calculated moves. That analysis is by our own code. To compare methods, the screened hybrid HSE06 and the GGAs PBEsol and RPBE were each set to relax the defect in that cell, and to move one light atom there along its stiffest axis. All keep that one lattice. Each method's own would change its values. There is no dispersion term, spin–orbit coupling, temperature or zero-point expansion of the lattice.", "lab_check": "For modes of heavier atoms, r²SCAN passed a check against 45 measured lines in semiconductors, with none in an oxide. It found no mode for one. Its harmonic values of the rest were 2.0% off on average and 9% at worst, and its changes between defects in one host were 8% off, with the right sign in 269 of the 270 that were over 3%. HSE06 was about 2% off, and PBEsol and RPBE 3 to 4% too low. Over both H and heavier atoms, 45 isotope shifts were 4.6% off. Most of the measured lines were read in abstracts, reviews and tables, and no mode in a gap of the host's bands was among them.", "known_error": "In 95 defects in oxides, nitrides and other crystals with wide gaps, a cell of about twice this size changed local modes by 0.5% on average and 2.6% at most, but for one that relaxed otherwise. A 2×2×2 k-mesh changed those of about 120 defects by 0.2% on average and 3% at most. Harder PAW files at 950 eV changed 115 defects' modes by 0.5% on average and 7% at most. Moving every atom changed three defects' by at most 0.2%. A mode near a band's edge can count as local in one cell and not in another, and one can be missed if it's weakly localised, above all in a gap, or if it lies mostly on a displaced neighbour. Under 1,000 cm⁻¹ HSE06's values, which come from its forces, are now and then rough. ", "definitions": "A local mode here lies outside the perfect crystal's phonon bands (over 1% above their top, or in a gap and 2.5% clear of them), and has at least 30% of its kinetic energy on the light atoms and their neighbours. The defect's other atoms may have modes of their own, which are given apart, and only where they were calculated and lie over 2% above the bands. The point group is that of the atoms within about 3 Å of the defect, to 0.05 Å. Modes that it makes degenerate are given as one, at their mean, since the cell's shape and its k-points can split them, and can lower the point group too. Wavenumbers are harmonic unless they're called anharmonic, and are for each element's commonest isotope. Whether a mode shows in infrared absorption or Raman scattering isn't calculated. A light atom's force constants and own wavenumbers are with every other atom held, along its three principal axes, and aren't lines of a spectrum. Its quartiles are those of the wavenumbers among which its kinetic energy along that axis is shared once all atoms move. Inside the host's bands these are rough, since they rest mostly on the perfect crystal's force constants, and are no sharp lines. A small v is a vacancy.", "structure_in_r²SCAN": {"shape": "One N lies 0.30 Å from a 4-fold site of C, with 3 C at 1.43 to 1.47 Å. One O lies 0.45 Å from a 4-fold site of C, with 2 C at 1.37 Å. Those two atoms are 2.11 Å apart.", "point_group": "Cs", "atoms_Å": {"N#1": "0.000 0.000 0.000", "O#2": "-1.535 1.030 -1.023", "C#3": "-2.111 0.174 -1.923", "C#4": "-2.107 1.935 -0.167", "C#5": "0.718 -0.738 -0.998", "C#6": "0.721 1.000 0.738", "C#7": "-1.033 -0.734 0.737"}, "largest_force_left_eV/Å": 0.006}, "electrons_in_r²SCAN": {"net_spin_μB": 0, "least_gap_within_one_spin_at_the_k_point_eV": 1.85, "energies_of_other_net_spins_above_it_unrelaxed_eV": {"2 μB": 1.77}}, "top_of_the_host's_phonon_bands_in_r²SCAN": "1349 cm⁻¹, from the force constants of a perfect cell of 216 sites.", "local_modes": "In r²SCAN none was found about O#2 and N#1, whose motion is shared among the host's own modes, or only weakly localised.", "light_atoms_in_r²SCAN": [{"atom": "O#2", "neighbours_Å": {"C#3": 1.369, "C#4": 1.371}, "angle_between_them_°": 130, "principal_axes": [{"axis": "0.01 0.71 0.71", "force_constant_eV/Å²": 53.3, "own_wavenumber_cm⁻¹": 952, "quartiles_cm⁻¹": [480, 1000, 1240]}, {"axis": "0.98 -0.13 0.11", "force_constant_eV/Å²": 33.1, "own_wavenumber_cm⁻¹": 750, "quartiles_cm⁻¹": [430, 670, 920]}, {"axis": "0.17 0.70 -0.70", "force_constant_eV/Å²": 12.2, "own_wavenumber_cm⁻¹": 455, "quartiles_cm⁻¹": [320, 320, 320]}]}, {"atom": "N#1", "neighbours_Å": {"C#5": 1.434, "C#6": 1.437, "C#7": 1.466}, "principal_axes": [{"axis": "0.06 -0.69 -0.72", "force_constant_eV/Å²": 54.0, "own_wavenumber_cm⁻¹": 1024, "quartiles_cm⁻¹": [640, 1090, 1290]}, {"axis": "0.93 0.30 -0.22", "force_constant_eV/Å²": 49.7, "own_wavenumber_cm⁻¹": 982, "quartiles_cm⁻¹": [700, 1000, 1210]}, {"axis": "0.37 -0.66 0.66", "force_constant_eV/Å²": 28.7, "own_wavenumber_cm⁻¹": 746, "quartiles_cm⁻¹": [530, 740, 870]}]}], "own_wavenumber_of_N#1_along_its_stiffest_axis": {"by_method_cm⁻¹": {"r²SCAN": 1024, "HSE06": 1045, "PBEsol": 1017, "RPBE": 1017}, "methods'_range_as_%_of_their_mean": 2.8}, "bonds_by_method_Å": {"mean from O#2 to C#3 and C#4": {"r²SCAN": 1.37, "HSE06": 1.363, "PBEsol": 1.377, "RPBE": 1.383}, "mean from N#1 to C#5, C#6 and C#7": {"r²SCAN": 1.446, "HSE06": 1.444, "PBEsol": 1.445, "RPBE": 1.447}}, "host_crystal": {"primitive_cell_Å": ["0.0000 1.7799 -1.7799", "-1.7799 -1.7799 0.0000", "0.0000 1.7799 1.7799"], "supercell_matrices": {"96 sites": [[2, 4, 4], [0, 4, 1], [-2, 0, 3]]}}, "run_times": ["r²SCAN relaxation, force constants and local modes, in VASP, in the small cell (96 atoms): 1,206 s on 16 vCPUs (AMD EPYC).", "HSE06 relaxation and displacements, in VASP, in the small cell (96 atoms): 1,045 s on 16 vCPUs (Intel Xeon).", "PBEsol relaxation and displacements, in VASP, in the small cell (96 atoms): 308 s on 16 vCPUs (AMD EPYC).", "RPBE relaxation and displacements, in VASP, in the small cell (96 atoms): 138 s on 16 vCPUs (Intel Xeon).", "r²SCAN single point at another spin, in VASP, in the small cell (96 atoms): 165 s on 16 vCPUs (AMD EPYC)."]}